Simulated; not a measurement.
{"what": "One Ar atom of 35 eV hits bare amorphous Al₂O₃, along the normal, as an ion from a plasma would", "aimed_at": "a point 0.1 Å from the highest atom, which is O", "series": "Other records change one of the energy, the projectile, the angle, the aim and the surface.", "method": "Born–Oppenheimer dynamics on r²SCAN forces from plane-wave PAW DFT in VASP, at a cutoff of 400 eV, with the PAW files Al_GW, O_GW_new, H_GW and Ar_GW, the Γ point, Gaussian smearing of 0.08 eV and no dipole correction. Our script moved the atoms by velocity Verlet, with a varying time step. The slab was relaxed in r²SCAN, to forces of 0.03 eV/Å, and starts at rest, with no thermal or zero-point motion. The Ar arrives as a neutral atom with 35 eV far from the surface, and stands for an ion that has been neutralised on its way in. The atoms at the slab's back are on weak springs, with friction and a mass of at least 16 daltons, so that they take up the shock as a deep solid would. Atoms over 6.0 Å to the side of the first contact have a weaker friction, which takes up what would have spread sideways, unless the projectile has touched them or they're off their sites. Spin-polarised states are tried as atoms come loose. They're also tried every 70 steps while a bond is broken. From 115 fs on, up to 32 more trials come every four steps while a recoil of B, C, N, O, S, Se, Mo or W that has been torn from its bonds has no moment, or has come back with a high spin (when a lower one is tried), and up to 20 of them every ten steps while a bond is broken and there's no spin. A torn recoil counts as loose. If a trial's state is lower, and the atom or group that gains the moment is loose, that gets the difference back as motion, having been pulled back by too high a state. Otherwise the difference is lost. Whatever comes clear of the slab is taken out of the cell, and its energy is corrected for the rest of its way by calculating it and the slab apart. The run ends 60 fs after the last atom had 1 eV or was on its way out, or at a limit of time or steps. It goes on for up to 510 fs after the hardest collision while a halogen, or a projectile heavier than He, is driven in and most of the energy is potential, since it may then rebound. If a bond has changed, an atom other than H is over 2 Å from its place, or the slab has gained or lost an atom, it's then relaxed with its back held, which is a sudden quench.", "surface": "The slab was cut from a glass that the learned potential PET-MAD-S 1.6 quenched from the melt, and that r²SCAN+rVV10 relaxed to zero stress. Its lower part is held, and carries three split water molecules. That potential placed the water, and annealed the slab, and r²SCAN+rVV10 then chose among several forms. This is one patch of 1.1 nm² of one glass, whose sites differ from each other and from other patches'. For this impact it was repeated sideways, to 2 times the area. The cell is Al₇₂O₁₁₄H₁₂, over 222 Å², and 10.1 Å thick. Here only 60 atoms count as its back, and the rest are free.", "known_errors": "This is one trajectory, and no yield or mean. The first collision changes smoothly with the aim and the energy, but what leaves and what damage stays can change wholly with a shift of a few tenths of an Å, as a real surface's vibrations would bring. The surface is undamaged, where one under a plasma is soon disordered. The electrons stay in their ground state, so an ion's neutralisation energy and any heating of the electrons are left out. Along the part of its path that lies no more than 1 Å outside the slab, Lindhard and Scharff's formula puts the projectile's loss to them at 0.4 eV (1% of its energy), which is only a rough guide for so slow an atom, and ignores the slab's gap, which should lessen it. The usual cells' sizes and frictions were tested with the learned potential NEP89 and a ZBL repulsion, on 780 impacts of Ar at 25 to 75 eV on 13 surfaces, against cells of about 800 to 1,500 atoms, which for the amorphous ones were wider but no deeper. The projectile's fate was the same in 97%, and the energy that it kept differed by a mean 0.4% of the impact's. Where either cell lost an atom off its top, both lost as many in about 70%. The counts of broken bonds differed by 28% of their mean. This sort of impact hasn't been checked against measurements.", "doubts": ["Some of these results are doubtful; see the notes after them."], "depths": "Depths count down from the host's top, which is the highest atom of its own elements in the slab at rest, outside any loose molecule, and are negative above that. Bonds are judged by distance.", "first_atoms_near_the_line_of_flight_in_r²SCAN": [{"atom": "O", "depth_Å": 0.0, "off_the_line_by_Å": 0.1, "bonded_to": "2 Al", "its_shortest_bond_Å": 1.67, "Bader_charge_e": -1.61}, {"atom": "Al", "depth_Å": 0.49, "off_the_line_by_Å": 1.49, "bonded_to": "3 O", "its_shortest_bond_Å": 1.67, "Bader_charge_e": 2.43}, {"atom": "Al", "depth_Å": 0.93, "off_the_line_by_Å": 1.59, "bonded_to": "5 O", "its_shortest_bond_Å": 1.77, "Bader_charge_e": 2.51}, {"atom": "O", "depth_Å": 2.57, "off_the_line_by_Å": 1.07, "bonded_to": "3 Al", "its_shortest_bond_Å": 1.78, "Bader_charge_e": -1.66}], "outcome_in_r²SCAN": "The Ar is reflected, and keeps 0.74 eV (2.1% of its energy). Nothing else leaves within 388 fs. Once relaxed, atoms of the slab that have moved by over 1 Å: 2 O (the deepest began 2.6 Å beneath the host's top). The furthest move is 3.71 Å. Bonds between its remaining atoms that are broken: 5 Al–O. New ones: 7 Al–O (1.74 to 2.08 Å).", "the_trajectory_in_r²SCAN": {"fs": 388, "steps": 177, "the_projectile's_greatest_depth_Å": 0.56, "its_closest_approaches_Å": {"Al": 1.91, "O": 1.49}, "what_came_clear": [{"what": "Ar", "through": "the top", "clear_after_fs": 328, "kinetic_energy_far_away_eV": 0.74, "degrees_from_the_normal": 30, "turned_by_degrees": 150, "cost_of_the_rest_of_its_way_when_taken_out_eV": 0.02}], "greatest_kinetic_energy_of_one_of_the_slab's_atoms_eV": {"Al": {"in_the_trajectory": 3.38, "from_a_head-on_collision_of_two_free_atoms": 33.69}, "O": {"in_the_trajectory": 18.09, "from_a_head-on_collision_of_two_free_atoms": 28.59}}, "where_the_energy_is_at_the_end_eV": {"the_motion_of_all_that_left": 0.73, "the_motion_of_all_that_stayed": 7.88, "potential_energy": 10.56, "taken_up_by_friction": 16.63, "lost_by_the_total's_error": -0.81}, "some_steps": {"columns": ["fs", "the projectile's depth, Å", "its kinetic energy, eV", "its nearest atom, Å", "the slab's kinetic energy, eV", "the potential energy, eV"], "rows": [[1.0, -3.32, 35.01, "O 3.32", 0.0, -0.01], [6.0, -2.67, 34.83, "O 2.67", 0.0, 0.18], [11.0, -2.03, 32.91, "O 2.05", 0.06, 2.02], [17.2, -1.31, 20.64, "O 1.52", 3.45, 10.94], [19.5, -1.1, 15.1, "O 1.49", 7.42, 12.53], [25.8, -0.68, 5.42, "O 1.87", 19.34, 10.25], [43.5, -0.08, 1.39, "Al 2.13", 20.31, 13.35], [74.4, 0.44, 0.53, "O 2.40", 16.18, 18.3], [156.5, 0.26, 0.44, "O 2.59", 14.05, 16.98], [224.1, -0.78, 0.83, "Al 2.92", 14.03, 13.28], [256.2, -1.34, 0.83, "O 3.44", 11.46, 13.98], [321.8, -2.46, 0.76, "O 4.19", 9.34, 12.25], [363.8, null, null, null, 8.88, 10.66]]}}, "the_hardest_collision": {"about": "The step with the greatest force on the projectile, before anything had left. Its potential energy counts from the slab at rest and the projectile far away, and is a single point in each method on r²SCAN's structures.", "fs": 19.5, "depth_Å": -1.1, "nearest_atom": "O", "distance_Å": 1.49, "r²SCAN_force_eV_per_Å": 26.9, "the_projectile's_kinetic_energy_eV": 15.1, "potential_energy_eV": {"r²SCAN": 12.53, "r²SCAN+rVV10": 12.39, "PBEsol": 11.72, "RPBE": 12.8}, "the_methods'_spread": "1.08 eV, which is 3% of the impact's energy"}, "afterwards": {"about": "The slab was relaxed in r²SCAN to forces of 0.06 eV/Å, which can leave a few tenths of an eV of strain. The lasting energy is that of this slab, and of each atom or group that was taken out, relaxed and at rest, over the untouched slab's and the free projectile's. The other methods' are single points on r²SCAN's structures.", "lasting_energy_eV (negative is downhill)": {"r²SCAN": 1.79, "r²SCAN+rVV10": 1.75, "PBEsol": 1.59, "RPBE": 1.81}, "methods_on_its_sign": "they agree", "starting_places_with_no_like_atom_within_1_Å": "2 O", "the_furthest_moves_of_over_1_Å": ["O from -0.10 -0.02 0.00 to -0.99 0.32 -3.58", "O from -0.32 -1.02 -2.57 to 0.22 -0.95 -1.63"]}, "starting_structure": {"about": "36 atoms at and beneath the first contact, relaxed in r²SCAN. All places are in Cartesian Å, with x and y from the aim, and z from the host's top. The line of flight crosses x = y = 0 at z = 0.01.", "cell": [[10.29, 10.699, 0.0], [-10.437, 10.699, 0.0], [0.0, 0.0, 24.1]], "r²SCAN_gap_on_these_k-points_eV": 4.3, "atoms": ["O -0.10 -0.02 0.00", "Al 1.49 0.15 -0.49", "O 2.69 1.31 -0.54", "O -0.17 -2.60 -0.64", "O -0.27 4.82 -0.84", "Al -1.15 -1.11 -0.93", "Al -0.13 -4.22 -1.16", "O -2.77 -2.18 -1.18", "O 5.03 -0.13 -1.19", "O -2.42 0.24 -1.22", "O 2.20 -1.27 -1.27", "Al 4.21 1.54 -1.30", "O -2.58 3.04 -1.46", "Al 3.89 -1.45 -1.69", "Al -3.74 -0.78 -1.72", "O 1.50 -3.97 -1.85", "Al -1.07 3.80 -1.92", "Al 1.02 -2.23 -2.18", "Al -1.96 1.52 -2.23", "Al -2.94 -3.57 -2.24", "O -0.31 2.23 -2.26", "O 2.28 3.48 -2.51", "O -0.32 -1.02 -2.57", "O -1.27 -4.05 -2.64", "O 4.06 1.70 -3.13", "Al 1.22 2.22 -3.15", "O -3.66 -0.88 -3.44", "O 3.96 -1.19 -3.46", "O 1.62 0.53 -3.51", "O -2.58 1.57 -3.90", "Al 3.34 0.36 -4.00", "O 1.30 -2.23 -4.08", "Al 0.09 -0.81 -4.30", "O 1.11 2.77 -4.83", "O -1.58 -1.30 -4.96", "O 0.16 0.27 -5.71"]}, "notes_on_the_results": {"doubts": ["The total energy rose by up to 0.81 eV (2% of the impact's energy)."]}, "run_times": ["r²SCAN relaxation in VASP (198 atoms): 1,789 s on 32 vCPUs (AMD EPYC).", "single points of a free atom or molecule in VASP, in several spin states (r²SCAN) (1 atoms): 32 s on 16 vCPUs (AMD EPYC).", "a leg of a r²SCAN trajectory in VASP, 7 runs (199 atoms): 919 to 7,635 s each on 32 vCPUs (AMD EPYC, Intel Xeon).", "r²SCAN relaxation in VASP, after an impact (198 atoms): 4,470 s on 32 vCPUs (AMD EPYC).", "single points in VASP (r²SCAN, r²SCAN+rVV10, PBEsol, RPBE), 3 runs (198 to 199 atoms): 554 to 1,351 s each on 32 vCPUs (AMD EPYC).", "single points of a free atom or molecule in VASP, in several spin states (r²SCAN, r²SCAN+rVV10, PBEsol, RPBE) (1 atoms): 54 s on 16 vCPUs (AMD EPYC).", "r²SCAN single point in VASP, with Bader's charges by critic2 (198 atoms): 412 s on 32 vCPUs (AMD EPYC)."]}